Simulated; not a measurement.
{"property": "binding of a point defect to a dislocation", "host": "Cu", "host_structure": "fcc", "dislocation": "1/2⟨110⟩ 60° dislocation", "burgers_vector": "1/2⟨110⟩, 2.52 Å long", "line": "⟨110⟩", "glide_plane": "{111}", "defect": "Y in place of Cu", "series": ["Substitutes for Cu, and its vacancy, at the 1/2⟨110⟩ 60° dislocation in Cu, by defect", "Y in place of Cu at the dislocations of Cu, by dislocation", "Substitutional Y at the 1/2⟨110⟩ 60° dislocation in fcc elements, by host"], "definition": "The defect's energy in the perfect crystal less that at its best place found at the core, each over the same cell without it, so that a positive value means attraction. The defect is defined by the atoms added and removed, and may take any shape.", "cell": "A periodic cell of 630 atoms, 7.6 Å long along the line, has two straight dislocations of opposite sign. Each lies 22 Å from the nearest other, and the cell was strained to cancel its mean normal stresses across the line, which leaves shear stresses of up to 0.9 GPa. Like dislocations repeat every 38 Å on a glide plane, which makes a split or spread core narrower than a lone one. One dislocation takes the defect.", "method": "Plane-wave PAW DFT in our DFT code, at 0 K, with no vibrations or spin–orbit coupling. Every run has a cutoff of 330 eV (the middle of its fade, and below the program's default for many elements), with our DFT code's larger frozen core for Cu, and Gaussian smearing of 0.25 eV. PBEsol relaxed the structures, at its own lattice. The values in r²SCAN and RPBE are single points on those, scaled to each one's own volume. Each supercell's energy follows our DFT code's search for lower electronic states, magnetic ones included. The reference is a perfect supercell of 243 atoms with the same length along the line. Forces are under 0.02 eV/Å, with the atoms over 10 Å across the line from the defect held, on a 1×1×2 k-mesh that is shifted by a quarter step. Half-shifted meshes of 2×3×8 and 3×3×8 in the two cells, run from the same moments with no new search, change PBEsol's binding by -0.06 eV, which is added to each method's value. They also decide between places within 0.08 eV.", "search": "At the core the learned potential PET-MAD made 42 relaxations, from unlike sites and from random leaps. DFT relaxed 4 structures: the lowest of those and some sites picked for their strain or bonding. The perfect crystal was searched likewise, with 1 in DFT.", "known_errors": "This kind of calculation narrowly missed its check against measurements. r²SCAN gave 9 of 13 bindings within a factor of 1.5 (median error 18%), while H in Al, N in Fe, O in Ta and Ag in Al were 36 to 70% too weak. Differences between like cases had 13 of 16 signs right, but a median error of 53%, where 50% was allowed. That covers only the hosts Al, Fe, Ni, Cu, Ag, Ta and W. In a test with embedded-atom potentials, this cell bound a vacancy 15% more strongly in Al and 26% more strongly in Cu than a cell over twice as wide. In 5 DFT repeats, a line at least half as long again changed the binding by 0.015 eV (3%) on average. In 11 random cases, a search twice as wide and from another seed changed none by over 0.03 eV (3%). On nine bindings in Al, Cu, Mo and W, eight of them in smaller cells, r²SCAN in VASP differed by 0.012 eV (2%) on average, and by at most 0.035 eV (9%). On 27 in Al, Nb and Ta it differed by 0.029 eV (4%) on average, and most for Fe, whose moments differed too: by 0.12 eV (14%) in Ta, and by 0.23 eV in Nb, where our DFT code found no binding. In 58 tests of r²SCAN, PBEsol and RPBE on small cells, these settings gave forces within 0.5% of those at 600 eV with the default cores.", "binding_energy_eV": {"PBEsol": 0.85, "r²SCAN": 0.87, "RPBE": 0.73}, "agreement": "All find attraction. They span 0.14 eV, or 17% of their mean size.", "by_place": {"about": "PBEsol's binding at each unlike place that it relaxed, on the relaxations' mesh, plus the finer meshes' change of the best place's binding. So the other rows can be 0.1 eV off.", "columns": ["x from the core's middle (Å)", "y", "the clean site's volume (% over the crystal's)", "nearest atoms", "binding (eV)"], "rows": [[-3.2, 1.3, 5.9, "13 Cu at 2.61–3.00 Å", 0.85], [-1.0, 1.2, 4.6, "13 Cu at 2.61–3.11 Å", 0.79], [15.7, -0.4, -0.2, "12 Cu at 2.60–2.69 Å", 0.0, "between the dislocations"], [-3.3, -0.7, -2.9, "13 Cu at 2.58–3.10 Å", -0.37]]}, "structures_in_PBEsol": {"about": "Of the main states. Atoms are given in Å from the guest, with z along the line, and at the core y normal to {111}. The crystal's nearest neighbours are 2.52 Å apart. A Löwdin charge depends on its basis, and suits only a comparison of the two places.", "clean_core": {"atoms_unlike_the_crystal's_by_common_neighbour_analysis_in_2.52_ang_of_line": {"hcp": 6, "other": 5}}, "at_the_core": {"ang_from_the_core's_middle": 3.4, "side": "away from the extra half-plane (stretched)", "clean_site's_Voronoi_volume_percent_over_the_crystal's": 5.9, "nearest_atoms": "13 Cu at 2.61–3.00 Å", "ang_off_its_site": 0.04, "host_atoms_that_moved_over_0.3_bonds": 0, "Lowdin_charge_e": -0.71, "moment_added_to_the_cell_muB": 0.0, "atoms": ["Y 0.00 0.00 0.00", "Cu -0.18 -0.05 2.60", "Cu -0.16 -0.08 -2.61", "Cu -0.12 -2.33 1.24", "Cu -0.94 2.17 -1.23", "Cu -0.12 -2.31 -1.36", "Cu 1.63 2.14 0.12", "Cu -0.92 2.14 1.41", "Cu 2.49 0.01 1.29", "Cu 2.50 -0.01 -1.28", "Cu -2.55 0.08 -1.28", "Cu -2.55 0.08 1.30", "Cu 1.95 -2.14 -0.07", "Cu -2.18 -2.06 -0.05", "Cu 1.39 1.95 -2.38", "Cu 1.40 1.96 2.61", "Cu 1.92 -2.09 2.44"]}, "in_the_perfect_crystal": {"nearest_atoms": "12 Cu at 2.60–2.67 Å", "ang_off_its_site": 0.0, "host_atoms_that_moved_over_0.3_bonds": 0, "Lowdin_charge_e": -0.84, "moment_added_to_the_cell_muB": 0.0, "atoms": ["Y 0.00 0.00 0.00", "Cu 0.00 0.00 -2.60", "Cu 0.00 0.00 2.60", "Cu -2.32 0.00 1.32", "Cu 2.32 0.00 -1.32", "Cu -0.77 2.19 1.32", "Cu 0.77 -2.19 -1.32", "Cu -2.32 0.00 -1.32", "Cu 2.32 0.00 1.32", "Cu 1.54 2.18 0.00", "Cu -1.54 -2.18 0.00", "Cu -0.77 2.19 -1.33", "Cu 0.77 -2.19 1.33", "Cu -1.45 -2.05 -2.51", "Cu 1.45 2.05 2.51", "Cu -1.45 -2.05 2.51", "Cu 1.45 2.05 -2.51", "Cu -2.90 2.05 0.00", "Cu 2.90 -2.05 0.00"]}}, "run_times": ["PBEsol relaxation of the host alone in the dipole's cell, with a search for lower electronic states, in our DFT code (630 atoms): 127 s on one H100.", "a search of a defect's sites and shapes, with the learned potential PET-MAD, 2 runs (243 to 630 atoms): 101 to 171 s each on 16 vCPUs (AMD EPYC).", "PBEsol relaxation of the defect in the dipole's cell, with a search for lower electronic states, in our DFT code, 4 runs (630 atoms): 127 to 133 s each on one H100.", "PBEsol single point of the host alone in the dipole's cell, on a finer mesh, in our DFT code (630 atoms): 132 s on one H100.", "PBEsol single point of the defect in the dipole's cell, on a finer mesh, in our DFT code, 2 runs (630 atoms): 294 s each on one H100.", "r²SCAN single point of the defect in the dipole's cell, with a search for lower electronic states, in our DFT code (630 atoms): 193 s on one H100.", "r²SCAN single point of the host alone in the dipole's cell, with a search for lower electronic states, in our DFT code (630 atoms): 168 s on one H200.", "RPBE single point of the defect in the dipole's cell, with a search for lower electronic states, in our DFT code (630 atoms): 120 s on one H100.", "RPBE single point of the host alone in the dipole's cell, with a search for lower electronic states, in our DFT code (630 atoms): 108 s on one H200.", "PBEsol relaxation of the host alone in the perfect supercell, with a search for lower electronic states, in our DFT code (243 atoms): 452 s on 16 vCPUs (AMD EPYC).", "PBEsol relaxation of the defect in the perfect supercell, with a search for lower electronic states, in our DFT code (243 atoms): 2,939 s on 16 vCPUs (Intel Xeon).", "PBEsol single point of the host alone in the perfect supercell, on a finer mesh, in our DFT code (243 atoms): 25 s on one H100.", "PBEsol single point of the defect in the perfect supercell, on a finer mesh, in our DFT code (243 atoms): 25 s on one H100.", "r²SCAN single point of the defect in the perfect supercell, with a search for lower electronic states, in our DFT code (243 atoms): 31 s on one H100.", "r²SCAN single point of the host alone in the perfect supercell, with a search for lower electronic states, in our DFT code (243 atoms): 711 s on 16 vCPUs (AMD EPYC).", "RPBE single point of the defect in the perfect supercell, with a search for lower electronic states, in our DFT code (243 atoms): 20 s on one H100.", "RPBE single point of the host alone in the perfect supercell, with a search for lower electronic states, in our DFT code (243 atoms): 420 s on 16 vCPUs (AMD EPYC)."]}